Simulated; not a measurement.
{"material": "I4/mmm NbGa₃(001) on C2/c Bi₂Ti₄O₁₁(100)", "family": "metals on semiconductors and insulators", "design": {"substrate": "Bi2Ti4O11", "film": "NbGa3", "fit": 1}, "method": "One abrupt interface between two stoichiometric slabs in vacuum, at 0 K, with the film strained to the substrate. Indices are on the axes of each space group's standard setting. Each crystal was relaxed beforehand in r²SCAN+rVV10 in VASP. The learned potential PET-MAD ranked its faces and endings, and with D3 chose the arrangement, and but for magnetic metals and some other magnets set the film's thinning and inner displacements and each slab's far face, which DFT holds as they are. r²SCAN+rVV10 in our DFT code (PAW, 480 eV, dipole correction) relaxed up to 6 Å on each side of the interface, and the same atoms of each slab alone, for up to three pairs of endings. The values are those of the pair with the highest work of separation less the cost of its two cuts, which is the potential's less what the bare slabs gain in DFT. Band edges are those of the unstrained bulk crystals in HSE06, plus any spin–orbit shift from r²SCAN in VASP, lined up by the atoms' potentials in each slab's middle, and followed to the interface along any field there.", "check_against_measurements": {"summary": "The barriers were compared with published measurements on 249 pairs, whatever face was measured and with a pair's two barriers related by its measured gap, and were 0.45 eV off for electrons and 0.53 for holes (root mean square), with the largest misses on wide gaps. Their differences between two substrates under one metal beat predicting none, though for electrons only narrowly without the gaps of over 5 eV, but those between two metals on one substrate didn't: they were 0.44 eV off against 0.38, though 70% of those measured at 0.2 eV or more had the right sign. The works were compared with those of 62 pairs, mostly from liquid drops on ceramics or glass and then raised by 28% (the median by which the solid metals' calculated surface energies exceed their liquids' measured surface tensions), and were 0.76 J/m² too high on average, most of all on nitrides, SiC and diamond, and their differences were worse than predicting none (1.04 against 0.54 J/m²). The dipole is unchecked. Where two metals' barriers were calculated to differ by 0.65 eV or more, the measured difference was typically a third of that, so a ranking of metals is the calculation's, and may not hold in real contacts. The 25 electron barriers that were calculated at 0.6 eV or less, with 1.5 eV or more for holes, were 0.5 eV too low on average. About a fifth of the library was added after this comparison: most of its magnets, ordered alloys and semimetals, every crystal of over 24 atoms, and those with Pr, Nd or a noble gas. Eleven electron barriers with those metals, seven of them Cr's, were then 0.77 eV off, or 0.43 without Cr on BN, which was 2.2 eV too low. Three more were stopped unfinished.", "properties": {"electron barrier": {"bar": "missed, with an error in a change of substrate of 0.63 eV, against a bar of 0.40 and 1.31 for predicting no change", "least_change_taken_as_resolved": "0.65 eV"}, "hole barrier": {"bar": "missed, with an error in a change of substrate of 0.80 eV, against a bar of 0.40 and 1.71 for predicting no change", "least_change_taken_as_resolved": "0.8 eV"}}, "failed": {"a barrier's change between two metals on one substrate": "an error of 0.44 eV, against a bar of 0.40 and 0.38 for predicting no change", "work of separation": "an error in a change of 1.04 J/m², against a bar of 0.45 and 0.54 for predicting no change"}}, "known_limit": "Against measurements of liquid metals on crystals with a gap, this method's works of separation did worse than predicting no change. They are those of ideal, clean faces, and can be many times the measured ones, above all on diamond, SiC and nitrides. Our DFT code often warns that a k-mesh, which is shifted off Γ, lacks the crystal's symmetry. For 107 bulk crystals with that warning, the HSE06 gaps were within 0.1 eV of VASP's. Its effect on the slabs is untested.", "warnings": ["Only those faces of Bi₂Ti₄O₁₁ that have small cells were tried, so it may have one of lower energy.", "Nothing tests how far the two crystals would react in time, or whether this interface could be grown. Other faces, endings or oxygen contents can give very different values."], "caution": "Some of these results are doubtful; see the notes after them.", "substrate": {"formula": "Bi2Ti4O11", "space_group": "C2/c", "lattice_lengths_A": [14.6, 3.801, 14.941], "face": "(100)", "cells_in_the_ending": 1, "outer_planes_before_relaxing": "BiO, O at 0.8 Å, O at 1.3 Å, BiO at 2.1 Å (the cut goes through a plane of Bi₂O₂, and leaves it partly filled, with BiO)", "on_the_relaxed_bare_face": "each element's outermost atom lies at a depth of 0.0 Å for O, 0.1 Å for Bi and 2.5 Å for Ti", "hse06_gap_eV": 3.56, "r2scan_rvv10_gap_without_spin_orbit_coupling_eV": 2.52, "spin_orbit_coupling_included": true, "bare_ionisation_energy_eV": 6.96, "bare_electron_affinity_eV": 3.4}, "film": {"formula": "NbGa3", "space_group": "I4/mmm", "lattice_lengths_A": [3.779, 3.779, 8.69], "face": "(001)", "cells_in_the_ending": 1, "outer_planes_before_relaxing": "NbGa, Ga₂ at 2.2 Å", "on_the_relaxed_bare_face": "each element's outermost atom lies at a depth of 0.0 Å for Ga and 0.5 Å for Nb", "note": "The lattice lengths are the unstrained crystal's, and the bare levels the strained film's.", "bare_work_function_eV": 4.37}, "fit": "4 cells of NbGa₃(001) on 1 of Bi₂Ti₄O₁₁(100), with [100] along [010], in 56.8 Å² and 150 atoms; the film is strained by +0.6% and −1.2% in the plane and +0.2% along its normal", "values": {"electron_barrier_eV": 0.43, "hole_barrier_eV": 3.13, "work_of_separation_J_per_m2": 0.56, "shortest_distance_across_A": 2.18, "interface_dipole_eV": 0.54}, "standard_errors": {"electron_barrier_eV": 0.2, "hole_barrier_eV": 0.2, "interface_dipole_eV": 0.2}, "definitions": {"electron_barrier_eV": "The substrate's conduction edge less the Fermi level.", "hole_barrier_eV": "The Fermi level less the substrate's valence edge.", "work_of_separation_J_per_m2": "The energy to part the interface into two relaxed slabs, with the film still strained.", "shortest_distance_across_A": "The shortest distance between an atom of the substrate and one of the film.", "interface_dipole_eV": "How far joining raises the film's levels against the substrate's, from where a common vacuum level puts them.", "standard_errors": "Rough allowances for tied endings, a field in a slab, charge in r²SCAN's bands or a semimetal's gap on the k-mesh. They aren't statistical, and leave out the method's own error."}, "search": ["the learned potential PET-MAD, with D3's dispersion, relaxed 32 placings of 2 pairs of endings, and has a work of separation of 0.98 J/m² for this one", "Bi₂Ti₄O₁₁ ends, before relaxing and in one cell of its face, in BiO, O at 0.8 Å, O at 1.3 Å, BiO at 2.1 Å (the cut goes through a plane of Bi₂O₂, and leaves it partly filled, with BiO)", "NbGa₃ ends, before relaxing and in one cell of its face, in NbGa, Ga₂ at 2.2 Å"], "other_endings": ["in the same DFT with NbGa₃ ending in Ga₂, NbGa at 2.2 Å, which ranks 0.08 J/m² behind: electron barrier 0.52 eV, hole barrier 3.04 eV, dipole +0.75 eV and work of separation 0.45 J/m², with a bare work function of 4.67 eV for NbGa₃ and Ga–O nearest across (its joined cell's furthest atom, of Bi, moved 0.93 Å)"], "bonding": "shortest distance across 2.18 Å (Nb–O, the film's atom first); contacts within 1.17 times their covalent radii and 0.7 Å of both atoms' shortest: Nb–O 5.3 per nm² at 2.18–2.45 Å, Ga–Bi 1.8 per nm² at 2.64 Å", "structure": {"cell_A": [[3.801, 0.0, 0.0], [0.0, 14.941, 0.0], [0.0, 0.0, 50.4]], "symbols": "Bi O O O O Bi Ti Ti O O O O Ti Ti O O O O O O Ti Ti O O O O Ti Ti Bi Bi O O O O O O O O Bi Bi Ti Ti O O O O Ti Ti O O O O O O Ti Ti O O O O Ti Ti Bi Bi O O O O O O O O Bi Bi Ti Ti O O O O Ti Ti O O O O O O Ti Ti O O O O Ti Ti Bi O O O O Bi Ga Ga Nb Ga Ga Ga Nb Ga Ga Ga Nb Ga Ga Ga Nb Ga Ga Ga Nb Ga Ga Ga Nb Ga Ga Ga Nb Ga Ga Ga Nb Ga Ga Ga Nb Ga Ga Ga Nb Ga Ga Ga Nb Ga Ga Ga Nb Ga", "substrate_atoms": 102, "positions_from_the_learned_potential_A": [[2.53, 13.51, 7.12], [0.9, 12.09, 7.01], [0.99, 0.03, 7.8], [2.89, 9.57, 8.23], [2.82, 12.54, 8.99], [0.7, 11.03, 8.82], [2.82, 8.24, 9.49], [0.94, 0.49, 9.57], [2.86, 0.28, 9.72], [0.94, 7.75, 9.41], [2.84, 6.33, 10.32], [0.95, 13.8, 10.56], [2.84, 13.6, 10.89], [0.95, 6.22, 10.84], [2.84, 9.29, 10.91], [0.96, 2.05, 10.58], [2.93, 11.91, 11.62], [0.91, 4.56, 11.59], [0.94, 7.16, 12.33], [2.85, 14.48, 12.45], [0.95, 2.81, 12.19], [2.84, 10.31, 12.45], [0.96, 10.12, 12.79], [2.85, 2.56, 12.63], [0.94, 1.19, 13.63], [2.86, 8.66, 13.63], [0.98, 8.39, 13.74], [2.82, 0.92, 13.74], [0.69, 12.9, 14.19], [3.11, 5.43, 14.19], [0.98, 3.97, 14.28], [2.82, 11.44, 14.28], [0.9, 6.82, 14.96], [2.9, 14.29, 14.96], [1.0, 9.3, 15.53], [2.8, 1.83, 15.53], [0.92, 12.15, 16.21], [2.88, 4.68, 16.21], [1.21, 3.22, 16.3], [2.6, 10.69, 16.3], [0.92, 7.73, 16.76], [2.88, 0.26, 16.76], [0.96, 14.93, 16.87], [2.84, 7.46, 16.87], [0.94, 6.0, 17.74], [2.86, 13.47, 17.74], [0.95, 13.27, 18.1], [2.85, 5.8, 18.1], [0.95, 9.02, 18.12], [2.85, 1.55, 18.12], [1.04, 11.6, 18.89], [2.76, 4.13, 18.89], [2.85, 6.71, 19.67], [0.95, 14.18, 19.67], [2.85, 2.46, 19.68], [0.95, 9.93, 19.68], [2.86, 9.73, 20.05], [0.94, 2.26, 20.05], [2.84, 0.79, 20.92], [0.96, 8.26, 20.92], [2.88, 7.99, 21.03], [0.92, 0.52, 21.03], [2.6, 12.51, 21.48], [1.21, 5.04, 21.48], [2.88, 3.58, 21.57], [0.92, 11.05, 21.57], [2.8, 6.43, 22.25], [1.0, 13.9, 22.25], [2.9, 8.91, 22.82], [0.9, 1.44, 22.82], [2.82, 11.75, 23.5], [0.98, 4.28, 23.5], [3.11, 2.83, 23.59], [0.69, 10.3, 23.59], [2.82, 7.34, 24.05], [0.98, 14.81, 24.05], [2.9, 14.54, 24.25], [0.9, 7.07, 24.19], [2.81, 5.64, 25.1], [0.98, 13.08, 25.08], [2.86, 12.83, 25.44], [0.92, 5.38, 25.34], [2.74, 8.54, 25.49], [1.11, 1.2, 25.38], [2.77, 11.14, 26.16], [0.78, 3.74, 26.02], [0.85, 6.31, 27.13], [3.0, 13.59, 27.13], [1.14, 2.07, 26.91], [2.69, 9.5, 26.95], [0.78, 9.4, 27.48], [3.06, 1.84, 27.4], [1.17, 0.43, 28.08], [2.66, 8.05, 28.39], [0.8, 7.61, 28.39], [3.11, 0.01, 28.24], [3.3, 4.74, 28.65], [1.28, 3.53, 28.47], [0.43, 6.59, 29.95], [3.33, 14.67, 30.1], [3.29, 3.36, 30.35], [1.48, 2.04, 30.25], [1.85, 6.91, 43.39], [3.75, 8.77, 43.13], [3.76, 6.9, 40.91], [1.85, 8.77, 41.1], [3.75, 8.77, 38.81], [1.85, 6.91, 38.81], [1.86, 8.76, 36.58], [3.76, 6.92, 36.57], [1.87, 6.98, 34.32], [3.77, 8.78, 34.33], [3.76, 10.63, 32.32], [1.91, 8.82, 31.87], [1.85, 3.17, 43.39], [3.75, 5.04, 43.13], [3.76, 3.17, 40.91], [1.85, 5.03, 41.1], [3.75, 5.04, 38.81], [1.85, 3.17, 38.81], [1.86, 5.08, 36.63], [3.76, 3.19, 36.72], [1.86, 3.27, 34.55], [3.77, 5.11, 34.43], [0.05, 6.9, 32.04], [1.89, 5.02, 32.2], [1.85, 14.38, 43.39], [3.75, 1.3, 43.13], [3.76, 14.37, 40.91], [1.85, 1.3, 41.1], [3.75, 1.3, 38.81], [1.85, 14.38, 38.81], [1.85, 1.29, 36.65], [3.75, 14.35, 36.64], [1.86, 14.2, 34.44], [3.73, 1.32, 34.6], [3.74, 3.16, 32.5], [1.79, 1.18, 32.78], [1.85, 10.64, 43.39], [3.75, 12.51, 43.13], [3.76, 10.64, 40.91], [1.85, 12.51, 41.1], [3.75, 12.51, 38.81], [1.85, 10.64, 38.81], [1.85, 12.49, 36.61], [3.76, 10.62, 36.59], [1.86, 10.62, 34.36], [3.75, 12.45, 34.37], [3.62, 14.32, 32.04], [1.79, 12.43, 31.86]], "relaxed_positions_A": [[2.53, 13.51, 7.12], [0.9, 12.09, 7.01], [0.99, 0.03, 7.8], [2.89, 9.57, 8.23], [2.82, 12.54, 8.99], [0.7, 11.03, 8.82], [2.82, 8.24, 9.49], [0.94, 0.49, 9.57], [2.86, 0.28, 9.72], [0.94, 7.75, 9.41], [2.84, 6.33, 10.32], [0.95, 13.8, 10.56], [2.84, 13.6, 10.89], [0.95, 6.22, 10.84], [2.84, 9.29, 10.91], [0.96, 2.05, 10.58], [2.93, 11.91, 11.62], [0.91, 4.56, 11.59], [0.94, 7.16, 12.33], [2.85, 14.48, 12.45], [0.95, 2.81, 12.19], [2.84, 10.31, 12.45], [0.96, 10.12, 12.79], [2.85, 2.56, 12.63], [0.94, 1.19, 13.63], [2.86, 8.66, 13.63], [0.98, 8.39, 13.74], [2.82, 0.92, 13.74], [0.69, 12.9, 14.19], [3.11, 5.43, 14.19], [0.98, 3.97, 14.28], [2.82, 11.44, 14.28], [0.9, 6.82, 14.96], [2.9, 14.29, 14.96], [1.0, 9.3, 15.53], [2.8, 1.83, 15.53], [0.92, 12.15, 16.21], [2.88, 4.68, 16.21], [1.21, 3.22, 16.3], [2.6, 10.69, 16.3], [0.92, 7.73, 16.76], [2.88, 0.26, 16.76], [0.96, 14.93, 16.87], [2.84, 7.46, 16.87], [0.94, 6.0, 17.74], [2.86, 13.47, 17.74], [0.95, 13.27, 18.1], [2.85, 5.8, 18.1], [0.95, 9.02, 18.12], [2.85, 1.55, 18.12], [1.04, 11.6, 18.89], [2.76, 4.13, 18.89], [2.85, 6.71, 19.67], [0.95, 14.18, 19.67], [2.85, 2.46, 19.68], [0.95, 9.93, 19.68], [2.86, 9.73, 20.05], [0.94, 2.26, 20.05], [2.84, 0.79, 20.92], [0.96, 8.26, 20.92], [2.88, 7.99, 21.03], [0.92, 0.52, 21.03], [2.6, 12.51, 21.48], [1.21, 5.04, 21.48], [2.88, 3.58, 21.57], [0.92, 11.05, 21.57], [2.8, 6.43, 22.25], [1.0, 13.9, 22.25], [2.9, 8.91, 22.82], [0.9, 1.44, 22.82], [2.82, 11.75, 23.5], [0.98, 4.28, 23.5], [3.11, 2.83, 23.59], [0.69, 10.3, 23.59], [2.82, 7.34, 24.05], [0.98, 14.81, 24.05], [2.89, 14.53, 24.22], [0.9, 7.08, 24.16], [2.8, 5.64, 25.08], [0.97, 13.1, 25.09], [2.86, 12.84, 25.49], [0.9, 5.4, 25.39], [2.74, 8.53, 25.47], [1.09, 1.2, 25.35], [2.77, 11.12, 26.11], [0.79, 3.74, 25.99], [0.82, 6.28, 27.11], [2.99, 13.56, 27.16], [1.14, 2.1, 26.92], [2.68, 9.49, 26.95], [0.77, 9.4, 27.47], [3.05, 1.86, 27.38], [1.17, 0.46, 28.06], [2.64, 8.06, 28.38], [0.77, 7.58, 28.4], [3.1, 0.05, 28.25], [3.29, 4.68, 28.74], [1.25, 3.49, 28.46], [0.43, 6.53, 29.88], [3.24, 14.91, 30.06], [3.26, 3.21, 30.35], [1.32, 1.89, 30.3], [1.64, 7.01, 43.46], [3.55, 8.88, 43.2], [3.55, 7.01, 40.98], [1.65, 8.87, 41.17], [3.55, 8.87, 38.88], [1.65, 7.01, 38.89], [1.66, 8.88, 36.67], [3.56, 7.03, 36.6], [1.66, 7.07, 34.35], [3.57, 8.87, 34.4], [3.56, 10.75, 32.36], [1.71, 8.92, 31.8], [1.64, 3.27, 43.46], [3.55, 5.14, 43.2], [3.55, 3.27, 40.98], [1.65, 5.14, 41.17], [3.55, 5.14, 38.88], [1.65, 3.27, 38.89], [1.65, 5.17, 36.72], [3.55, 3.29, 36.71], [1.66, 3.4, 34.57], [3.56, 5.23, 34.46], [-0.17, 7.04, 32.2], [1.68, 5.18, 32.12], [1.64, 14.48, 43.46], [3.55, 1.41, 43.2], [3.55, 14.48, 40.98], [1.65, 1.4, 41.17], [3.55, 1.4, 38.88], [1.65, 14.48, 38.89], [1.65, 1.38, 36.74], [3.55, 14.45, 36.66], [1.64, 14.3, 34.48], [3.54, 1.4, 34.66], [3.52, 3.3, 32.51], [1.61, 1.33, 32.87], [1.64, 10.74, 43.46], [3.55, 12.61, 43.2], [3.55, 10.74, 40.98], [1.65, 12.61, 41.17], [3.55, 12.61, 38.88], [1.65, 10.74, 38.89], [1.65, 12.59, 36.69], [3.55, 10.73, 36.6], [1.65, 10.71, 34.39], [3.54, 12.56, 34.41], [3.47, 14.43, 32.22], [1.61, 12.57, 31.79]], "largest_force_eV_per_A": 0.043}, "notes_on_the_results": {"warnings": ["Bi₂Ti₄O₁₁'s bare levels, and so the dipole, are those of its partly filled plane, and may be far from a real surface's. So may the line-up, where the crystals hardly bond.", "The Fermi level has reached r²SCAN's own conduction band, whose carriers hold it back, so the barriers are less sure. The edges are read just behind the relaxed atoms.", "The crystals have begun to react or mix, and the values include that. These atoms have lost at least half of their shortest bonds to their own crystal, and are bonded to the other: 1 O of Bi₂Ti₄O₁₁ (from Bi to Nb)."]}, "run_times": ["structure search with the learned potential PET-MAD and D3 (150 atoms): 258 s on 16 vCPUs (Intel Xeon).", "r²SCAN+rVV10 potentials and edges of a bulk crystal in our DFT code (34 atoms): 15 s on 16 vCPUs (AMD EPYC).", "HSE06 band edges of a bulk crystal in our DFT code (34 atoms): 14 s on 60 vCPUs (AMD EPYC).", "r²SCAN+rVV10 relaxation of a slab in our DFT code, 5 runs (48 to 150 atoms): 105 to 1,044 s each on 16 vCPUs (AMD EPYC, Intel Xeon).", "r²SCAN+rVV10 single point of a slab in our DFT code, 5 runs (48 to 150 atoms): 41 to 315 s each on 16 vCPUs (AMD EPYC)."]}